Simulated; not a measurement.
{"property": "nucleation of a metal on a surface: a small cluster, flat against heaped", "metal": "Rh", "atoms": 6, "substrate": "monolayer 1T-PtSe₂", "series": ["Rh clusters on monolayer 1T-PtSe₂, by the number of atoms", "Clusters of 6 atoms on monolayer 1T-PtSe₂, by the metal", "Clusters of 6 Rh atoms, by the substrate"], "slab": "It's one free-standing layer. Its cell has 48 atoms.", "method": "Plane-wave PAW DFT, with a dipole correction, a 2×2 k-mesh and 0.03 eV of Gaussian smearing, from which the energies are extrapolated to none. r²SCAN+rVV10 (cutoff 570 eV) chose the structures. PBEsol (420 eV) and rev-vdW-DF2 (420 eV) relaxed those again wherever they give a value, with no wider search. Each of these has its own lattice constant. HSE06+D3(BJ) (420 eV) gives single points on r²SCAN+rVV10's structures. In the DFT code each final energy had a search for lower electronic states with collinear spins, which doesn't try every magnetic order. There is no spin–orbit, zero-point or thermal term, and no vibrations were calculated. The free atom is in each method's lowest state, which needn't be the real atom's.", "search": "The learned potentials PET-MAD-S v1.6.0 and PET-OMat-S v1.0.0 (with D3) and a third one relaxed 490 random, grown and altered starts, and any that split or came within 4.3 Å of its periodic image was dropped. r²SCAN+rVV10 at 450 eV on a 1×1 k-mesh shifted off Γ began to relax 25 of their low structures, and went on with 8, of which 5 had the full settings. A potential also chose some of the relaxations' steps, but every structure here ends on DFT's own forces (at most 0.06 eV/Å, or 0.08 in the other relaxed methods). The lone adatom was relaxed from a structure that another search had found.", "definitions": "A cluster is heaped if an atom sits on top of others, or stands over 1.2 Å above one and clearly further from the slab, so an upright one counts. Any other is called flat, and can be tilted, puckered or even three-dimensional. Either may be a saddle. One under which a bond of the slab has parted counts apart, as reacted. Reactions, alloying and defects weren't searched for. But for their difference, the energies are of the lower of flat and heaped, and a positive binding is a gain.", "known_errors": "This method missed our own marks against measurements. In r²SCAN+rVV10, dimers' binding on metals had a median error of 47% (0.09 eV; always guessing the measured median gives 34%), too strong in 6 of 14, with the right sign in 10 of 11 changes over 0.1 eV. Lone atoms' binding, nearly all on metals, had a median error of 26% (0.53 eV; always guessing the measured median gives 15%), too strong in 21 of 26, with the right sign in 48 of 62 changes over 0.1 eV. Whether the flat cluster of six is the lower gave the observed wetting in 50 of 59 pairs, and wrongly said 'wets' in 9 and 'does not wet' in 0, while guessing that metals alone are wetted gets 50. No nitride, silica or passivated face was among these. A search of twice the effort from another seed, on 25 random pairs of this sort, ended over 0.1 eV lower for 8 of 129 structures and as much higher for 1 (by at most 1.2 eV, or 11% of that one's binding against free atoms). It found 6 forms that the first hadn't, and missed 3. With a denser mesh (and a metal one layer thicker) or a wider sheet, the binding per atom of 12 clusters of four against free atoms moved by at most 0.09 eV (2%). Heaped less flat moved by at most 0.11 eV (10% of its mean size), but for one case whose new search missed the lowest heap, by 2.0 eV.", "doubts": ["Some of these results are doubtful; see the notes after them."], "note": "Its flat form's atoms differ in height by 0.9 Å, so that form isn't a level layer.", "energies_eV": {"heaped less flat, for the whole cluster (positive if flat is lower)": {"r²SCAN+rVV10": -0.45, "PBEsol": -0.79, "rev-vdW-DF2": -0.72, "HSE06+D3(BJ)": -0.19}, "binding per atom, against lone adatoms": {"r²SCAN+rVV10": 0.78, "PBEsol": 0.82, "rev-vdW-DF2": 0.76, "HSE06+D3(BJ)": 0.77}, "binding of the last atom, against a lone adatom": {"r²SCAN+rVV10": 1.11, "PBEsol": 1.36, "rev-vdW-DF2": 1.24}, "energy per atom over the bulk metal": {"r²SCAN+rVV10": 2.0, "PBEsol": 1.94, "rev-vdW-DF2": 1.9}, "binding per atom, against free atoms": {"r²SCAN+rVV10": 3.79, "PBEsol": 4.73, "rev-vdW-DF2": 4.21, "HSE06+D3(BJ)": 3.28}, "binding against two clusters, of 4 and 2 atoms": {"r²SCAN+rVV10": 1.97, "HSE06+D3(BJ)": 1.51}, "binding against two clusters, of 3 and 3 atoms": {"r²SCAN+rVV10": 2.34, "PBEsol": 2.68, "rev-vdW-DF2": 2.39}}, "agreement_on_the_sign": {"heaped less flat, for the whole cluster (positive if flat is lower)": "all 4 methods agree", "binding per atom, against lone adatoms": "all 4 methods agree"}, "reacted_over_the_lowest_intact_in_r²SCAN+rVV10_eV": -4.39, "structures_in_r²SCAN+rVV10": {"surface_cell_ang": [[14.74, 0.0], [7.37, 12.76]], "flat": {"shape": "three-dimensional", "raised_atoms": 0, "distances_between_neighbours_ang": [2.57, 2.57, 2.57, 2.64, 2.64, 2.64, 3.03, 3.03, 3.04], "each_atom's_nearest_in_the_slab_ang": ["Se 2.30", "Se 2.30", "Se 2.30", "Se 2.28, Se 2.48", "Se 2.28, Se 2.48", "Se 2.28, Se 2.48"], "heights_over_the_clean_slab's_highest_atom_but_H_ang": [2.13, 2.13, 2.13, 1.21, 1.2, 1.21], "largest_move_of_a_slab_atom_but_H_ang": 0.32, "bader_charge_e": 0.27, "atoms'_Hirshfeld_moments_muB": [1.1, 1.1, 1.1, 0.5, 0.5, 0.5], "moment_of_the_cell_muB": 6.0, "highest_filled_and_lowest_empty_level_on_the_mesh_from_the_vacuum_eV": [-4.63, -4.37], "binding_within_the_cluster_lifted_off_and_frozen_eV": 12.54, "binding_of_that_frozen_cluster_to_the_slab_eV": 9.73, "distance_to_its_periodic_image_ang": 10.2, "atoms_from_its_middle_ang": ["Rh 1.47 -0.19 0.46", "Rh -0.57 1.37 0.46", "Rh -0.90 -1.18 0.46", "Rh -3.09 -0.04 -0.46", "Rh 1.51 2.71 -0.47", "Rh 1.58 -2.66 -0.46"], "nearest_slab_atoms_ang": ["Se 1.85 0.76 -1.59", "Se -1.58 1.23 -1.60", "Se -0.27 -1.98 -1.60", "Se -3.75 -2.10 -1.68", "Se 0.05 4.30 -1.68", "Se 3.69 -2.19 -1.68", "Pt 1.84 3.33 -3.11", "Pt 1.95 -3.26 -3.10", "Pt -3.80 -0.06 -3.10", "Se 1.85 -5.23 -1.60", "Se 3.60 4.23 -1.60", "Se -5.47 1.01 -1.60"]}, "heaped": {"shape": "three-dimensional", "raised_atoms": 1, "distances_between_neighbours_ang": [2.47, 2.49, 2.51, 2.55, 2.59, 2.61, 2.63, 2.63, 2.67, 2.76], "each_atom's_nearest_in_the_slab_ang": ["Se 2.33, Se 2.48", "Se 2.31, Se 2.48", "Se 2.41, Se 2.44, Se 2.48", "Se 2.45, Se 2.48", "Se 2.41", "Se 3.06"], "heights_over_the_clean_slab's_highest_atom_but_H_ang": [1.74, 1.1, 1.35, 1.56, 2.02, 3.0], "largest_move_of_a_slab_atom_but_H_ang": 0.36, "bader_charge_e": 0.37, "atoms'_Hirshfeld_moments_muB": [-0.1, 0.2, 0.3, 0.7, -0.4, 0.9], "moment_of_the_cell_muB": 2.0, "highest_filled_and_lowest_empty_level_on_the_mesh_from_the_vacuum_eV": [-4.61, -4.51], "binding_within_the_cluster_lifted_off_and_frozen_eV": 15.41, "binding_of_that_frozen_cluster_to_the_slab_eV": 7.31, "distance_to_its_periodic_image_ang": 10.4, "atoms_from_its_middle_ang": ["Rh 1.07 1.74 -0.06", "Rh -1.59 -0.36 -0.70", "Rh 1.96 -0.74 -0.44", "Rh -0.07 -2.40 -0.24", "Rh -1.38 1.97 0.23", "Rh 0.01 -0.21 1.20"], "nearest_slab_atoms_ang": ["Se 0.30 0.38 -1.79", "Se -1.81 3.28 -1.75", "Se 3.79 0.20 -1.77", "Se -1.92 -2.89 -1.76", "Se 1.88 -2.89 -1.69", "Se 1.85 3.33 -1.79", "Se -3.74 0.18 -1.82", "Pt -2.01 -0.94 -3.29", "Pt 1.88 -0.89 -3.28", "Pt -0.03 -4.03 -3.03", "Pt 0.01 2.36 -3.23"]}, "reacted": {"shape": "three-dimensional", "distances_between_neighbours_ang": [2.49, 2.55, 2.6, 2.62, 2.64, 2.67, 2.68, 2.78, 2.82, 2.83], "each_atom's_nearest_in_the_slab_ang": ["Se 2.46, Se 2.55, Pt 2.62, Pt 2.62, Pt 2.65", "Se 2.34, Se 2.43, Se 2.63", "Se 2.34, Se 2.52", "Se 2.36, Se 2.38, Se 2.43", "Se 2.40, Se 2.41, Se 2.55, Pt 2.63", "Se 2.34, Se 2.55"], "heights_over_the_clean_slab's_highest_atom_but_H_ang": [-1.3, -0.07, 0.69, 0.14, 0.46, 0.97], "slab_bonds_parted": {"Pt–Se": 7}, "largest_move_of_a_slab_atom_but_H_ang": 2.14, "bader_charge_e": 0.88, "atoms'_Hirshfeld_moments_muB": [0.0, 0.0, 0.0, 0.0, 0.0, 0.0], "moment_of_the_cell_muB": 0.0, "highest_filled_and_lowest_empty_level_on_the_mesh_from_the_vacuum_eV": [-5.2, -4.97], "distance_to_its_periodic_image_ang": 9.8, "atoms_from_its_middle_ang": ["Rh -0.34 0.08 -1.45", "Rh 2.48 -1.58 -0.22", "Rh 1.20 0.81 0.54", "Rh -0.92 2.21 -0.01", "Rh -2.33 -0.22 0.31", "Rh -0.08 -1.30 0.83"], "nearest_slab_atoms_ang": ["Se 3.52 0.53 0.36", "Se 0.97 -3.32 0.25", "Se -0.91 0.85 1.92", "Se -2.84 3.62 0.05", "Se -4.63 0.49 0.15", "Se 1.10 3.55 0.20", "Se -0.58 -1.82 -2.99", "Se 1.34 1.40 -2.84", "Se -2.62 -2.65 -0.41", "Pt -0.87 2.31 -2.74", "Pt 1.66 -1.02 -2.74", "Pt -2.72 -0.79 -2.23", "Se 4.75 -2.90 -0.09", "Pt 4.90 -0.82 -1.46", "Pt 3.08 -3.99 -1.57", "Pt 2.96 2.40 -1.23", "Se 3.61 -2.16 -3.21"]}}, "states_in_HSE06+D3(BJ)": {"flat": {"moment_of_the_cell_muB": 6.0, "highest_filled_and_lowest_empty_level_on_the_mesh_from_the_vacuum_eV": [-4.8, -4.17]}, "heaped": {"moment_of_the_cell_muB": 2.0, "highest_filled_and_lowest_empty_level_on_the_mesh_from_the_vacuum_eV": [-4.72, -4.26]}, "clean slab": {"band_edges_from_the_vacuum_on_a_3x3_mesh_through_Gamma_eV": [-6.08, -4.12]}, "D3's_part_of_heaped_less_flat_which_can_jump_with_coordination_eV": 0.05}, "lone_adatom": {"binding_against_the_free_atom_eV": {"r²SCAN+rVV10": 3.01, "PBEsol": 3.91, "rev-vdW-DF2": 3.44, "HSE06+D3(BJ)": 2.52}, "in_r²SCAN+rVV10": {"each_atom's_nearest_in_the_slab_ang": ["Se 2.29, Se 2.52, Se 2.52, Pt 2.61"], "heights_over_the_clean_slab's_highest_atom_but_H_ang": [1.06], "largest_move_of_a_slab_atom_but_H_ang": 0.54, "bader_charge_e": 0.16, "atoms'_Hirshfeld_moments_muB": [0.5], "moment_of_the_cell_muB": 1.0, "highest_filled_and_lowest_empty_level_on_the_mesh_from_the_vacuum_eV": [-5.01, -4.84]}}, "free_atom's_unpaired_electrons": {"r²SCAN+rVV10": 3.0, "PBEsol": 3.0, "rev-vdW-DF2": 3.0, "HSE06+D3(BJ)": 3.0}, "bulk_metal_cohesive_energy_eV": {"r²SCAN+rVV10": 5.79, "PBEsol": 6.68, "rev-vdW-DF2": 6.11}, "clean_slab_in_r²SCAN+rVV10": {"band_edges_from_the_vacuum_on_a_3x3_mesh_through_Gamma_eV": [-5.95, -4.36]}, "other_runs": "Those of the lone adatom, the clean slab and the other references are in this pair's record of two atoms, and each smaller cluster's in its own.", "notes_on_the_results": {"doubts": ["With 2, 3, 4, 5 and 6 Rh a reacted structure lies lower in r²SCAN+rVV10, so the intact ones that the energies use are only metastable."]}, "run_times": ["relaxations with a learned potential, and not DFT, 5 runs (54 atoms): 1 to 32 s each on one shared H100.", "search for a cluster's structures on the learned potential PET-MAD-S v1.6.0 (54 atoms): 189 s on 8 vCPUs (AMD EPYC).", "search for a cluster's structures on the learned potential PET-OMat-S v1.0.0 (54 atoms): 183 s on 8 vCPUs (AMD EPYC).", "r²SCAN+rVV10 points of a first look at a cluster, in the DFT code, 10 runs (54 atoms): 281 to 1,026 s each on 8 vCPUs (AMD EPYC, AMD EPYC 9755, Intel Xeon).", "r²SCAN+rVV10 points of a first look at a cluster (first steps chosen on PET-MAD-S v1.6.0, corrected to them), in the DFT code, 6 runs (54 atoms): 192 to 1,669 s each on 8 vCPUs (AMD EPYC, Intel Xeon).", "r²SCAN+rVV10 points of a first look at a cluster (first steps chosen on PET-OMat-S v1.0.0, corrected to them), in the DFT code, 9 runs (54 atoms): 230 to 790 s each on 8 vCPUs (AMD EPYC, AMD EPYC 9755, Intel Xeon).", "r²SCAN+rVV10 points that relax a cluster (first steps chosen on PET-OMat-S v1.0.0, corrected to them), in the DFT code, 4 runs (54 atoms): 124 to 333 s each on 8 vCPUs (AMD EPYC, AMD EPYC 9755).", "r²SCAN+rVV10 points that relax a cluster, in the DFT code, 2 runs (54 atoms): 551 to 662 s each on 8 vCPUs (AMD EPYC 9755).", "r²SCAN+rVV10 points that relax a cluster (first steps chosen on PET-MAD-S v1.6.0, corrected to them), in the DFT code, 2 runs (54 atoms): 153 to 939 s each on 8 vCPUs (AMD EPYC, AMD EPYC 9755).", "r²SCAN+rVV10 points that relax a cluster, with the search for lower states (first steps chosen on PET-OMat-S v1.0.0, corrected to them), in the DFT code, 3 runs (54 atoms): 926 to 2,931 s each on 16 vCPUs (AMD EPYC, Intel Xeon).", "r²SCAN+rVV10 points that relax a cluster, with the search for lower states, in the DFT code (54 atoms): 2,576 s on 16 vCPUs (AMD EPYC 9755).", "r²SCAN+rVV10 points that relax a cluster, with the search for lower states (first steps chosen on PET-MAD-S v1.6.0, corrected to them), in the DFT code (54 atoms): 2,008 s on 16 vCPUs (Intel Xeon 6975P-C).", "PBEsol points that relax a cluster, with the search for lower states (first steps chosen on PET-OMat-S v1.0.0, corrected to them), in the DFT code (54 atoms): 711 s on 16 vCPUs (Intel Xeon).", "rev-vdW-DF2 points that relax a cluster, with the search for lower states (first steps chosen on PET-OMat-S v1.0.0, corrected to them), in the DFT code (54 atoms): 475 s on 16 vCPUs (AMD EPYC).", "HSE06+D3(BJ) single point of a cluster on its slab, with the search for lower states, in the DFT code, 2 runs (54 atoms): 4,738 to 7,765 s each on 32 vCPUs (AMD EPYC 9755).", "r²SCAN+rVV10 single points of a cluster lifted off its slab, with the search for lower states, in the DFT code, 2 runs (6 atoms): 1,100 to 1,466 s each on 8 vCPUs (AMD EPYC 9755).", "PBEsol points that relax a cluster, with the search for lower states (first steps chosen on PET-MAD-S v1.6.0, corrected to them), in the DFT code (54 atoms): 557 s on 16 vCPUs (AMD EPYC).", "rev-vdW-DF2 points that relax a cluster, with the search for lower states (first steps chosen on PET-MAD-S v1.6.0, corrected to them), in the DFT code (54 atoms): 1,083 s on 16 vCPUs (Intel Xeon Platinum 8375C)."]}